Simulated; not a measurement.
{"formula": "Mn2RhS4", "space_group": "Imma", "property": "orbital make-up of the electronic states", "method": {"name": "r²SCAN, with Löwdin's projections of the states", "program": "our DFT code", "known_error": "In our tests on 61 crystals, our DFT code and VASP agreed within 0.05 eV on a centre and 1 point on a share nine times in ten, but another choice of orbitals often changes a share by 10 to 60% of itself, and typically moves a centre by 0.1 eV, or by 0.3 for an early metal's d and 0.7 for a metal's p."}, "notes": ["Our DFT code projects the states on free atoms' orbitals, made orthogonal by Löwdin's method, and our own script averages over energy, so counts and shares are approximate.", "A shell's centre is the mean energy of the middle 80% of its filled states, over all its element's atoms, and its marks are the means around their 10% and 90% points. Its count includes its share of the bonds, so a formally empty shell has one too.", "Energies are from the Fermi level, and states are counted down to −12 eV, or −17 for S 3p. A shell may have gaps between its marks, so its centre is a mean and needn't be a level. Weight in a distant band can pull a mark far out, and the centre too.", "Densities of states are of both spins, and are converged to about 5%, except beside narrow peaks and in dips. Those at the Fermi level are averaged over about 0.1 eV, so beside a steep edge they take in its tail.", "The rest of the states lies in shells that aren't named, such as most elements' outer s, or in no orbital, as between the atoms. Most metals' empty p shells aren't projected on, so their neighbours' counts and shares take in part of that weight.", "The remaining notes are on the crystal's structure and ground state.", "Without a U, r²SCAN can turn an insulating sulfide or selenide with moments into a metal, as r²SCAN did GaV₄S₈ in our tests, though most such metals had no gap in HSE06 either.", "r²SCAN can give a metal moments that are too large, or that the real one lacks, and can choose the wrong order."], "structure": {"cell": {"a": 6.963, "b": 7.163, "c": 10.284}, "sites": [["Mn", "4c", 0.25, 0.25, 0.25], ["Mn", "4e", 0, 0.25, 0.6347], ["Rh", "4a", 0, 0, 0], ["S", "8h", 0, 0.0198, 0.2306], ["S", "8i", 0.228, 0.25, 0.0042]], "relaxed_in": "r²SCAN", "starting_structure": "a guess, made by putting other elements into another crystal's structure, and relaxing or resizing it with learned potentials"}, "values": {"filled_shells": {"Mn 3d": {"electrons_per_atom": 5.3, "centre_eV": -3.42, "lower_mark_eV": -5.2, "upper_mark_eV": -1.5}, "Rh 4d": {"electrons_per_atom": 7.8, "centre_eV": -3.04, "lower_mark_eV": -5.6, "upper_mark_eV": -1.1}, "S 3p": {"electrons_per_atom": 4.7, "centre_eV": -3.92, "lower_mark_eV": -6.0, "upper_mark_eV": -1.3}}, "states_at_the_fermi_level_per_eV_per_atom": 0.19, "mean_states_per_eV_per_atom_in_ranges_from_the_fermi_level": {"−1.5 to 0 eV": 0.47, "−0.3 to 0 eV": 0.21, "0 to 0.3 eV": 0.27, "0 to 1.5 eV": 0.36}, "shares_at_the_fermi_level_percent": {"S 3p": 53, "Mn 3d": 36, "Rh 4d": 6, "the rest": 5}, "states_at_the_fermi_level_per_eV_per_atom_of_its_element": {"Mn 3d": 0.24, "Rh 4d": 0.075, "S 3p": 0.17}}, "ground_state": {"method": "r²SCAN", "program": "our DFT code", "energy_above_hull_meV_per_atom": 31, "magnetic_order": "antiferromagnetic"}, "notes_on_the_results": {"notes": ["Within 1.5 eV of the Fermi level the density of states, per eV and atom and averaged over about 0.1 eV, is highest (0.87) at −1.25 eV. Within 1.5 eV of the Fermi level it is lowest (0.100) at −0.60 eV."]}, "run_times": {"this_property": ["Our DFT code, r²SCAN single point with density of states (14 atoms, 7×7×7 k-mesh, 13×13×13 k-mesh for the density of states, spin-polarised): 5.5 min on 16 vCPUs (AMD EPYC)."]}}